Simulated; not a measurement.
{"formula": "Ir2SnP", "space_group": "P2_1/c", "property": "plasma frequency and Fermi velocity", "method": {"name": "r²SCAN", "program": "The DFT code and BoltzTraP2 26.3.1", "known_error": "In our tests on 28 metals, its plasma frequencies missed the measured ones by 13% in the median and were mostly too high, most of all in the magnets Fe and FeSn, at 1.7 and 2.6 times the measured."}, "caution": "Some of these results are doubtful; see the notes after them.", "structure": {"cell": {"a": 7.339, "b": 6.603, "c": 5.58, "beta": 91.08}, "sites": [["Ir", "4e", 0.0888, 0.1882, 0.5574], ["Ir", "4e", 0.3282, 0.7216, -0.0054], ["Sn", "4e", 0.3778, 0.1009, 0.2123], ["P", "4e", 0.1179, 0.5931, 0.2827]], "relaxed_in": "r²SCAN", "starting_structure": "a guess, made by putting other elements into another crystal's structure, and relaxing or resizing it with learned potentials"}, "values": {"plasma_frequency_eV": null, "rms_fermi_velocity_1e5_m_per_s": null, "resistivity_times_mean_free_path_1e-16_ohm_m2": null}, "ground_state": {"method": "r²SCAN", "program": "dft", "energy_above_hull_meV_per_atom": 2, "magnetic_order": "none"}, "notes_on_the_results": {"notes": ["The sums over the Fermi surface are at 300 K, without spin–orbit coupling. The plasma frequency is Drude's, unscreened. All electrons are taken to have one mean free path λ, which isn't calculated. Correlations that make electrons heavier are left out. The figures below failed a check, so they are only a guide, and aren't given as values.", "The plasma frequency is 0.64 eV at 6° from a, 0.61 along b and 0.33 at 6° from the normal to the ab plane, with a root mean square of 0.55. The root-mean-square velocity is 2.94 × 10⁵ m/s. On their own k-mesh, these sums have 0.022 states per eV and atom at the Fermi level.", "The resistivity times λ is 398 × 10⁻¹⁶ Ω m² along b, 474 at 6° from a and 1400 at 6° from the normal to the ab plane, with a harmonic mean of 561. A product of over 999 isn't given as a value, since it is only rough, and the k-mesh's noise can make it far too low.", "These figures aren't quite converged: between the two densest k-meshes that were used, the lowest, the middle and the highest plasma frequency differ by 0.01, 0.01 and 0.04 eV, and their root mean square by 4%.", "These figures fail our check of the slopes at some points, where the interpolated ones are about 6% too shallow.", "The remaining notes are on the crystal's structure and ground state.", "The crystal's relaxation moved far from the starting structure.", "The ground state's bands, in r²SCAN, touch or overlap only slightly, and that functional can close a real gap."]}, "run_times": {"this_property": ["r²SCAN single point with band energies, 27 runs (16 atoms, 160 k-points): from 20 s (bands at 320 k-points) to 1.9 min (bands at 1,028 k-points) on 16 vCPUs, summing to 23 min.", "BoltzTraP2, band interpolation and Boltzmann transport, 4 runs (16 atoms): from 2 s (5 bands, 87 irreducible k-points) to 11 s (7 bands, 1,568 irreducible k-points) on 4 vCPUs (Intel Xeon), summing to 19 s.", "BoltzTraP2, band interpolation and Boltzmann transport, 2 runs (16 atoms, 7 bands): 43 s (4,340 irreducible k-points) and 7.8 min (12,340 irreducible k-points) on 32 vCPUs (Intel Xeon).", "Together these used 11 vCPU-hours."]}}